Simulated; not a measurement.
{"material": "C2/c Ta₂O₅(100) on Cmc2₁ Gd₃GaO₆(110)", "family": "junctions of semiconductors and insulators", "design": {"substrate": "Gd3GaO6", "film": "Ta2O5", "fit": 1}, "method": "One abrupt interface between two stoichiometric slabs in vacuum, at 0 K, with the film strained to the substrate. Indices are on the axes of each space group's standard setting. Each crystal was relaxed beforehand in r²SCAN+rVV10 in VASP. The learned potential PET-MAD ranked its faces and endings, and with D3 chose the arrangement, and but for magnetic metals and some other magnets set the film's thinning and inner displacements and each slab's far face, which DFT holds as they are. r²SCAN+rVV10 in our DFT code (PAW, 480 eV, dipole correction) relaxed up to 6 Å on each side of the interface, and the same atoms of each slab alone, for up to three pairs of endings. The values are those of the pair with the highest work of separation less the cost of its two cuts, which is the potential's less what the bare slabs gain in DFT. Band edges are those of the unstrained bulk crystals in HSE06, plus any spin–orbit shift from r²SCAN in VASP, lined up by the atoms' potentials in each slab's middle, and followed to the interface along any field there.", "check_against_measurements": {"summary": "The valence offsets were compared with published measurements on 103 pairs, whatever face was measured, and the conduction offsets on 40, many of them derived from measured gaps. They were 0.91 and 0.93 eV off (root mean square). Half of the valence offsets were within 0.38 eV, but 19 missed by over 1 eV, and the worst by 3.9 eV. Sorted afterwards, those with a face that is said to be made neutral by a partly filled plane, or with a warning of a field, did no better than predicting no change, and those with a gap of over 6 eV were about 1.2 eV off. The work and the dipole are unchecked. About a fifth of the library was added after this comparison: most of its magnets, ordered alloys and semimetals, every crystal of over 24 atoms, and those with Pr, Nd or a noble gas.", "properties": {"valence offset": {"bar": "missed, with a mean error in a change of 0.92 eV, against a bar of 0.35 and 1.76 for predicting no change", "least_change_taken_as_resolved": "0.95 eV"}, "conduction offset": {"bar": "missed, with a mean error in a change of 0.70 eV, against a bar of 0.35 and 1.42 for predicting no change", "least_change_taken_as_resolved": "0.95 eV"}}}, "known_limit": "Where our DFT code holds a lanthanide's 4f shell in the core, it uses pslibrary's PAW files with an added f projector. That projector was set by agreement with VASP, so a repeat in VASP isn't wholly independent. Our DFT code often warns that a k-mesh, which is shifted off Γ, lacks the crystal's symmetry. For 107 bulk crystals with that warning, the HSE06 gaps were within 0.1 eV of VASP's. Its effect on the slabs is untested.", "warnings": ["The 4f electrons of Gd are held in the core, as for a trivalent atom, by pslibrary's PAW files with an added f projector that was set by agreement with VASP.", "This is the B form of Ta₂O₅, which is made under pressure, and not the form of usual films.", "Nothing tests how far the two crystals would react in time, or whether this interface could be grown. Other faces, endings or oxygen contents can give very different values."], "substrate": {"formula": "Gd3GaO6", "space_group": "Cmc2_1", "lattice_lengths_A": [8.907, 11.164, 5.448], "face": "(110)", "cells_in_the_ending": 1, "outer_planes_before_relaxing": "O, GdO at 0.4 Å, GaO at 1.2 Å, GdO at 1.9 Å", "on_the_relaxed_bare_face": "each element's outermost atom lies at a depth of 0.0 Å for O, 0.2 Å for Gd and 0.7 Å for Ga", "hse06_gap_eV": 5.33, "r2scan_rvv10_gap_without_spin_orbit_coupling_eV": 4.24, "spin_orbit_coupling_included": true, "bare_ionisation_energy_eV": 6.17, "bare_electron_affinity_eV": 0.85}, "film": {"formula": "Ta2O5", "space_group": "C2/c", "lattice_lengths_A": [12.798, 4.838, 5.511], "face": "(100)", "cells_in_the_ending": 1, "outer_planes_before_relaxing": "O₂, Ta₂ at 0.8 Å, O₂ at 1.2 Å, O₂ at 2.5 Å", "on_the_relaxed_bare_face": "each element's outermost atom lies at a depth of 0.0 Å for O and 1.0 Å for Ta", "note": "The lattice lengths are the unstrained crystal's, and the bare levels the strained film's.", "hse06_gap_eV": 4.69, "r2scan_rvv10_gap_without_spin_orbit_coupling_eV": 3.68, "spin_orbit_coupling_included": true, "bare_ionisation_energy_eV": 8.86, "bare_electron_affinity_eV": 4.18}, "fit": "3 cells of Ta₂O₅(100) on 2 of Gd₃GaO₆(110), with [001] along [001], in 77.8 Å² and 246 atoms; the film is strained by −1.1% and −1.6% in the plane and +1.0% along its normal", "values": {"valence_offset_eV": -1.25, "conduction_offset_eV": -1.89, "work_of_separation_J_per_m2": 1.14, "shortest_distance_across_A": 2.02, "interface_dipole_eV": 1.44, "alignment": "staggered (type II), with the lower conduction edge in Ta₂O₅ and the higher valence edge in Gd₃GaO₆"}, "standard_errors": {}, "definitions": {"valence_offset_eV": "The film's valence edge less the substrate's.", "conduction_offset_eV": "The film's conduction edge less the substrate's.", "work_of_separation_J_per_m2": "The energy to part the interface into two relaxed slabs, with the film still strained.", "shortest_distance_across_A": "The shortest distance between an atom of the substrate and one of the film.", "interface_dipole_eV": "How far joining raises the film's levels against the substrate's, from where a common vacuum level puts them."}, "search": ["the learned potential PET-MAD, with D3's dispersion, relaxed 32 placings, and has a work of separation of 1.19 J/m² for this one", "Gd₃GaO₆ ends, before relaxing and in one cell of its face, in O, GdO at 0.4 Å, GaO at 1.2 Å, GdO at 1.9 Å", "Ta₂O₅ ends, before relaxing and in one cell of its face, in O₂, Ta₂ at 0.8 Å, O₂ at 1.2 Å, O₂ at 2.5 Å", "the potential has no spin, and was given Y in place of Gd"], "other_endings": [], "bonding": "shortest distance across 2.02 Å (Ta–O, the film's atom first); contacts within 1.17 times their covalent radii and 0.7 Å of both atoms' shortest: Ta–O 2.6 per nm² at 2.02–2.03 Å, O–Gd 6.4 per nm² at 2.34–2.99 Å", "structure": {"cell_A": [[5.448, 0.0, 0.0], [0.0, 14.281, 0.0], [0.0, 0.0, 53.76]], "symbols": "O Gd O Ga O Gd O O Gd O O Gd O O Gd O Ga O Gd O O Gd O Ga O Gd O O Gd O O Gd O O Gd O Ga O Gd O O Gd O Ga O Gd O O Gd O O Gd O O Gd O Ga O Gd O O Gd O Ga O Gd O O Gd O O Gd O O Gd O Ga O Gd O O Gd O Ga O Gd O O Gd O O Gd O O Gd O Ga O Gd O O Gd O Ga O Gd O O Gd O O Gd O O Gd O Ga O Gd O O O Ta Ta O O O O O O Ta Ta O O O O Ta Ta O O O O O O Ta Ta O O O O Ta Ta O O O O O O Ta Ta O O O O Ta Ta O O O O O O Ta Ta O O O O Ta Ta O O O O O O Ta Ta O O O O Ta Ta O O O O O O Ta Ta O O O O Ta Ta O O O O O O Ta Ta O O O O Ta Ta O O O O O O Ta Ta O O O O Ta Ta O O O O O O Ta Ta O O", "substrate_atoms": 120, "positions_from_the_learned_potential_A": [[1.18, 6.86, 7.32], [0.46, 4.82, 7.6], [1.3, 2.86, 7.57], [0.49, 1.28, 8.05], [4.15, 1.4, 8.37], [2.95, 6.75, 8.95], [4.21, 4.8, 8.84], [1.55, 5.0, 9.4], [2.77, 3.04, 9.48], [1.46, 1.11, 9.72], [4.15, 6.88, 10.83], [0.01, 4.86, 11.01], [4.22, 2.96, 11.21], [1.49, 3.22, 11.5], [0.26, 1.37, 11.61], [1.31, 6.47, 12.22], [3.14, 6.65, 12.36], [4.1, 5.17, 12.97], [2.97, 3.18, 13.09], [3.89, 0.85, 13.43], [1.17, 1.53, 13.97], [0.24, 6.34, 14.31], [1.37, 4.36, 14.43], [0.41, 2.87, 15.04], [4.04, 3.08, 15.2], [2.97, 1.04, 15.77], [4.21, 6.31, 15.96], [1.48, 6.58, 16.17], [2.72, 4.66, 16.46], [1.37, 2.61, 16.62], [4.1, 1.36, 17.73], [5.44, 6.45, 17.89], [4.21, 4.53, 18.18], [1.48, 4.8, 18.4], [0.24, 2.93, 18.58], [1.32, 0.89, 19.15], [3.14, 1.1, 19.32], [4.1, 6.75, 19.93], [2.97, 4.77, 20.05], [3.89, 2.44, 20.39], [1.17, 3.12, 20.93], [0.24, 0.79, 21.27], [1.37, 5.94, 21.39], [0.4, 4.45, 21.96], [4.02, 4.6, 22.13], [2.98, 2.59, 22.86], [4.24, 0.73, 22.9], [1.51, 0.96, 23.19], [2.7, 6.25, 23.31], [1.39, 4.19, 23.5], [4.12, 2.72, 24.8], [0.11, 0.92, 24.94], [4.27, 6.08, 24.81], [1.44, 6.33, 25.34], [0.14, 4.39, 25.38], [1.39, 2.56, 25.92], [3.11, 2.77, 26.49], [4.03, 1.2, 27.21], [3.08, 6.4, 26.67], [3.86, 4.4, 26.94], [1.18, 14.0, 7.32], [0.46, 11.96, 7.6], [1.3, 10.0, 7.57], [0.49, 8.42, 8.05], [4.15, 8.54, 8.37], [2.95, 13.89, 8.95], [4.21, 11.94, 8.84], [1.55, 12.14, 9.4], [2.77, 10.18, 9.48], [1.46, 8.25, 9.72], [4.15, 14.02, 10.83], [0.01, 12.0, 11.01], [4.22, 10.1, 11.21], [1.49, 10.36, 11.5], [0.26, 8.51, 11.61], [1.31, 13.61, 12.22], [3.14, 13.79, 12.36], [4.1, 12.31, 12.97], [2.97, 10.32, 13.09], [3.89, 8.0, 13.43], [1.17, 8.67, 13.97], [0.24, 13.48, 14.31], [1.37, 11.5, 14.43], [0.41, 10.01, 15.04], [4.04, 10.22, 15.2], [2.97, 8.18, 15.77], [4.21, 13.45, 15.96], [1.48, 13.72, 16.17], [2.72, 11.8, 16.46], [1.37, 9.75, 16.62], [4.1, 8.5, 17.73], [5.44, 13.59, 17.89], [4.21, 11.67, 18.18], [1.48, 11.94, 18.4], [0.24, 10.07, 18.58], [1.32, 8.03, 19.15], [3.14, 8.24, 19.32], [4.1, 13.89, 19.93], [2.97, 11.91, 20.05], [3.89, 9.58, 20.39], [1.17, 10.26, 20.93], [0.24, 7.93, 21.27], [1.37, 13.08, 21.39], [0.41, 11.62, 21.98], [4.03, 11.82, 22.11], [2.97, 9.77, 22.67], [4.2, 7.93, 22.82], [1.5, 8.18, 23.07], [2.78, 13.38, 23.48], [1.41, 11.41, 23.54], [4.15, 10.19, 24.51], [0.01, 8.04, 24.77], [4.32, 13.3, 25.16], [1.58, 13.44, 25.63], [0.27, 11.55, 25.46], [1.34, 9.66, 25.94], [3.13, 9.78, 26.05], [4.0, 8.26, 26.42], [3.21, 13.37, 27.07], [3.95, 11.09, 27.11], [4.69, 12.31, 46.44], [1.96, 2.4, 46.44], [3.17, 13.16, 45.6], [0.45, 1.54, 45.59], [1.6, 0.01, 45.56], [4.33, 0.41, 45.56], [0.57, 2.14, 43.8], [3.29, 12.56, 43.8], [2.47, 0.51, 42.48], [5.19, 14.19, 42.47], [0.92, 1.43, 42.07], [3.64, 13.28, 42.08], [4.6, 2.24, 41.23], [1.88, 12.46, 41.23], [0.84, 0.57, 40.13], [3.56, 14.14, 40.14], [4.51, 1.39, 39.3], [1.8, 13.34, 39.29], [2.96, 2.29, 38.9], [0.25, 12.41, 38.91], [2.16, 14.03, 37.55], [4.85, 0.67, 37.56], [4.04, 12.41, 36.21], [1.31, 2.29, 36.2], [2.49, 13.32, 35.81], [5.2, 1.36, 35.82], [0.72, 14.14, 34.97], [3.45, 0.56, 34.97], [2.42, 12.45, 33.84], [5.1, 2.23, 33.87], [0.63, 13.3, 33.1], [3.37, 1.45, 32.92], [4.53, 14.18, 32.62], [1.81, 0.5, 32.63], [3.62, 2.03, 31.16], [1.02, 12.53, 31.37], [0.04, 0.57, 29.76], [2.63, 0.09, 29.24], [3.96, 1.59, 29.23], [1.07, 13.25, 29.66], [2.37, 2.67, 28.61], [4.95, 12.59, 28.75], [4.69, 2.79, 46.44], [1.96, 7.16, 46.44], [3.17, 3.64, 45.6], [0.45, 6.3, 45.59], [1.6, 4.77, 45.56], [4.33, 5.17, 45.56], [0.57, 6.9, 43.8], [3.29, 3.04, 43.8], [2.47, 5.27, 42.48], [5.19, 4.67, 42.47], [0.92, 6.19, 42.07], [3.64, 3.75, 42.08], [4.6, 7.0, 41.23], [1.88, 2.94, 41.23], [0.84, 5.33, 40.13], [3.56, 4.62, 40.14], [4.51, 6.15, 39.3], [1.8, 3.82, 39.29], [2.96, 7.05, 38.9], [0.25, 2.89, 38.91], [2.16, 4.51, 37.55], [4.85, 5.43, 37.56], [4.04, 2.89, 36.21], [1.31, 7.05, 36.2], [2.49, 3.79, 35.81], [5.2, 6.12, 35.82], [0.72, 4.62, 34.97], [3.45, 5.32, 34.97], [2.42, 2.95, 33.87], [5.14, 6.99, 33.88], [0.62, 3.75, 33.12], [3.33, 6.16, 33.12], [4.52, 4.66, 32.63], [1.79, 5.28, 32.64], [3.78, 7.05, 31.45], [1.01, 2.88, 31.46], [0.24, 5.26, 30.03], [2.91, 4.7, 30.05], [4.03, 6.17, 29.85], [1.26, 3.66, 29.8], [2.43, 6.93, 28.82], [5.15, 3.04, 28.9], [4.69, 7.55, 46.44], [1.96, 11.92, 46.44], [3.17, 8.4, 45.6], [0.45, 11.06, 45.59], [1.6, 9.53, 45.56], [4.33, 9.93, 45.56], [0.57, 11.66, 43.8], [3.29, 7.8, 43.8], [2.47, 10.03, 42.48], [5.19, 9.43, 42.47], [0.92, 10.95, 42.07], [3.64, 8.52, 42.08], [4.6, 11.76, 41.23], [1.88, 7.7, 41.23], [0.84, 10.09, 40.13], [3.56, 9.38, 40.14], [4.51, 10.91, 39.3], [1.8, 8.58, 39.29], [2.96, 11.81, 38.9], [0.25, 7.65, 38.91], [2.16, 9.27, 37.55], [4.85, 10.19, 37.56], [4.04, 7.65, 36.21], [1.31, 11.81, 36.2], [2.49, 8.56, 35.81], [5.2, 10.88, 35.82], [0.72, 9.38, 34.97], [3.45, 10.08, 34.97], [2.39, 7.69, 33.88], [5.1, 11.75, 33.84], [0.63, 8.54, 33.06], [3.38, 10.99, 32.89], [4.55, 9.44, 32.64], [1.84, 10.01, 32.64], [3.66, 11.46, 31.07], [1.02, 7.9, 31.25], [5.42, 9.87, 29.37], [2.64, 9.48, 29.18], [3.86, 10.92, 29.15], [1.13, 8.3, 29.45], [2.13, 12.02, 28.62], [5.13, 7.31, 28.67]], "relaxed_positions_A": [[1.18, 6.86, 7.32], [0.46, 4.82, 7.6], [1.3, 2.86, 7.57], [0.49, 1.28, 8.05], [4.15, 1.4, 8.37], [2.95, 6.75, 8.95], [4.21, 4.8, 8.84], [1.55, 5.0, 9.4], [2.77, 3.04, 9.48], [1.46, 1.11, 9.72], [4.15, 6.88, 10.83], [0.01, 4.86, 11.01], [4.22, 2.96, 11.21], [1.49, 3.22, 11.5], [0.26, 1.37, 11.61], [1.31, 6.47, 12.22], [3.14, 6.65, 12.36], [4.1, 5.17, 12.97], [2.97, 3.18, 13.09], [3.89, 0.85, 13.43], [1.17, 1.53, 13.97], [0.24, 6.34, 14.31], [1.37, 4.36, 14.43], [0.41, 2.87, 15.04], [4.04, 3.08, 15.2], [2.97, 1.04, 15.77], [4.21, 6.31, 15.96], [1.48, 6.58, 16.17], [2.72, 4.66, 16.46], [1.37, 2.61, 16.62], [4.1, 1.36, 17.73], [5.44, 6.45, 17.89], [4.21, 4.53, 18.18], [1.48, 4.8, 18.4], [0.24, 2.93, 18.58], [1.32, 0.89, 19.15], [3.14, 1.1, 19.32], [4.1, 6.75, 19.93], [2.97, 4.77, 20.05], [3.89, 2.44, 20.39], [1.17, 3.12, 20.93], [0.24, 0.79, 21.27], [1.37, 5.94, 21.39], [0.41, 4.45, 21.97], [4.04, 4.62, 22.18], [2.98, 2.59, 22.84], [4.25, 0.73, 22.96], [1.52, 0.95, 23.21], [2.7, 6.25, 23.35], [1.37, 4.18, 23.53], [4.1, 2.74, 24.85], [0.11, 0.92, 24.95], [4.26, 6.1, 24.9], [1.45, 6.33, 25.38], [0.15, 4.4, 25.45], [1.39, 2.54, 26.01], [3.11, 2.79, 26.52], [4.01, 1.24, 27.32], [3.06, 6.42, 26.77], [3.85, 4.4, 27.05], [1.18, 14.0, 7.32], [0.46, 11.96, 7.6], [1.3, 10.0, 7.57], [0.49, 8.42, 8.05], [4.15, 8.54, 8.37], [2.95, 13.89, 8.95], [4.21, 11.94, 8.84], [1.55, 12.14, 9.4], [2.77, 10.18, 9.48], [1.46, 8.25, 9.72], [4.15, 14.02, 10.83], [0.01, 12.0, 11.01], [4.22, 10.1, 11.21], [1.49, 10.36, 11.5], [0.26, 8.51, 11.61], [1.31, 13.61, 12.22], [3.14, 13.79, 12.36], [4.1, 12.31, 12.97], [2.97, 10.32, 13.09], [3.89, 8.0, 13.43], [1.17, 8.67, 13.97], [0.24, 13.48, 14.31], [1.37, 11.5, 14.43], [0.41, 10.01, 15.04], [4.04, 10.22, 15.2], [2.97, 8.18, 15.77], [4.21, 13.45, 15.96], [1.48, 13.72, 16.17], [2.72, 11.8, 16.46], [1.37, 9.75, 16.62], [4.1, 8.5, 17.73], [5.44, 13.59, 17.89], [4.21, 11.67, 18.18], [1.48, 11.94, 18.4], [0.24, 10.07, 18.58], [1.32, 8.03, 19.15], [3.14, 8.24, 19.32], [4.1, 13.89, 19.93], [2.97, 11.91, 20.05], [3.89, 9.58, 20.39], [1.17, 10.26, 20.93], [0.24, 7.93, 21.27], [1.37, 13.08, 21.39], [0.42, 11.62, 21.99], [4.05, 11.84, 22.15], [2.97, 9.78, 22.67], [4.2, 7.94, 22.87], [1.5, 8.17, 23.1], [2.79, 13.36, 23.52], [1.37, 11.39, 23.58], [4.1, 10.22, 24.59], [0.01, 8.05, 24.82], [4.3, 13.31, 25.24], [1.57, 13.44, 25.66], [0.27, 11.54, 25.53], [1.33, 9.63, 26.07], [3.12, 9.79, 26.13], [4.02, 8.3, 26.54], [3.18, 13.4, 27.15], [3.92, 11.09, 27.22], [4.65, 12.32, 46.55], [1.93, 2.41, 46.55], [3.13, 13.18, 45.7], [0.41, 1.56, 45.7], [1.56, 0.03, 45.67], [4.29, 0.43, 45.67], [0.53, 2.15, 43.91], [3.26, 12.58, 43.91], [2.43, 0.53, 42.58], [5.16, 14.2, 42.58], [0.88, 1.44, 42.18], [3.6, 13.29, 42.18], [4.56, 2.25, 41.34], [1.84, 12.48, 41.34], [0.8, 0.58, 40.24], [3.52, 14.16, 40.24], [4.47, 1.4, 39.41], [1.76, 13.36, 39.4], [2.92, 2.3, 39.01], [0.21, 12.43, 39.02], [2.12, 14.05, 37.66], [4.81, 0.68, 37.67], [4.0, 12.43, 36.32], [1.27, 2.3, 36.31], [2.45, 13.33, 35.92], [5.16, 1.37, 35.93], [0.68, 14.15, 35.08], [3.41, 0.58, 35.08], [2.39, 12.47, 33.95], [5.07, 2.24, 33.99], [0.61, 13.31, 33.2], [3.35, 1.47, 33.02], [4.5, 14.2, 32.73], [1.79, 0.51, 32.74], [3.59, 2.05, 31.27], [1.0, 12.52, 31.49], [0.01, 0.58, 29.86], [2.61, 0.1, 29.38], [3.94, 1.61, 29.31], [1.05, 13.26, 29.78], [2.33, 2.67, 28.74], [4.94, 12.6, 28.88], [4.65, 2.8, 46.55], [1.93, 7.17, 46.55], [3.13, 3.65, 45.7], [0.41, 6.32, 45.7], [1.56, 4.79, 45.67], [4.29, 5.19, 45.67], [0.53, 6.91, 43.91], [3.26, 3.06, 43.91], [2.43, 5.29, 42.58], [5.16, 4.68, 42.58], [0.88, 6.2, 42.18], [3.6, 3.77, 42.18], [4.56, 7.01, 41.34], [1.84, 2.96, 41.34], [0.8, 5.34, 40.24], [3.52, 4.64, 40.24], [4.47, 6.16, 39.41], [1.76, 3.84, 39.4], [2.92, 7.06, 39.01], [0.21, 2.91, 39.02], [2.12, 4.53, 37.66], [4.81, 5.44, 37.67], [4.0, 2.91, 36.32], [1.27, 7.06, 36.31], [2.45, 3.81, 35.92], [5.16, 6.13, 35.93], [0.68, 4.63, 35.08], [3.41, 5.34, 35.08], [2.39, 2.97, 33.98], [5.11, 7.01, 33.99], [0.59, 3.77, 33.22], [3.32, 6.18, 33.21], [4.49, 4.67, 32.74], [1.77, 5.3, 32.75], [3.75, 7.06, 31.55], [0.98, 2.87, 31.59], [0.22, 5.27, 30.15], [2.88, 4.71, 30.18], [4.0, 6.17, 29.94], [1.24, 3.66, 29.92], [2.4, 6.94, 28.95], [5.12, 3.07, 29.02], [4.65, 7.56, 46.55], [1.93, 11.93, 46.55], [3.13, 8.41, 45.7], [0.41, 11.08, 45.7], [1.56, 9.55, 45.67], [4.29, 9.95, 45.67], [0.53, 11.67, 43.91], [3.26, 7.82, 43.91], [2.43, 10.05, 42.58], [5.16, 9.44, 42.58], [0.88, 10.96, 42.18], [3.6, 8.53, 42.18], [4.56, 11.77, 41.34], [1.84, 7.72, 41.34], [0.8, 10.1, 40.24], [3.52, 9.4, 40.24], [4.47, 10.92, 39.41], [1.76, 8.6, 39.4], [2.92, 11.82, 39.01], [0.21, 7.67, 39.02], [2.12, 9.29, 37.66], [4.81, 10.2, 37.67], [4.0, 7.67, 36.32], [1.27, 11.82, 36.31], [2.45, 8.57, 35.92], [5.16, 10.89, 35.93], [0.68, 9.39, 35.08], [3.41, 10.1, 35.08], [2.37, 7.71, 33.99], [5.08, 11.77, 33.95], [0.62, 8.55, 33.15], [3.36, 11.02, 32.98], [4.53, 9.47, 32.75], [1.81, 10.03, 32.75], [3.63, 11.49, 31.18], [0.99, 7.9, 31.35], [5.38, 9.87, 29.5], [2.61, 9.49, 29.29], [3.83, 10.94, 29.24], [1.1, 8.31, 29.54], [2.1, 12.03, 28.74], [5.11, 7.31, 28.76]], "largest_force_eV_per_A": 0.07}, "run_times": ["structure search with the learned potential PET-MAD and D3 (246 atoms): 513 s on 16 vCPUs (AMD EPYC).", "r²SCAN+rVV10 potentials and edges of a bulk crystal in our DFT code (20 atoms): 8 s on 16 vCPUs (AMD EPYC).", "HSE06 band edges of a bulk crystal in our DFT code (20 atoms): 67 s on 60 vCPUs (AMD EPYC).", "r²SCAN+rVV10 potentials and edges of a bulk crystal in our DFT code (14 atoms): 9 s on 16 vCPUs (Intel Xeon).", "HSE06 band edges of a bulk crystal in our DFT code (14 atoms): 10 s on 16 vCPUs (AMD EPYC).", "r²SCAN+rVV10 relaxation of a slab in our DFT code, 3 runs (120 to 246 atoms): 1,030 to 5,682 s each on 16 vCPUs (Intel Xeon).", "r²SCAN+rVV10 single point of a slab in our DFT code, 2 runs (120 to 246 atoms): 238 to 2,053 s each on 16 vCPUs (Intel Xeon).", "r²SCAN+rVV10 relaxation of a slab in our DFT code (126 atoms): 133 s on 16 vCPUs (Intel Xeon).", "r²SCAN+rVV10 single point of a slab in our DFT code (126 atoms): 100 s on 16 vCPUs (Intel Xeon)."]}